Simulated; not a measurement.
{"material": "I4₁/amd Sn(100) on R-3m CdCN₂(01-12)", "family": "metals on semiconductors and insulators", "design": {"substrate": "CdCN2", "film": "Sn", "fit": 1}, "method": "One abrupt interface between two stoichiometric slabs in vacuum, at 0 K, with the film strained to the substrate. Indices are on the axes of each space group's standard setting. Each crystal was relaxed beforehand in r²SCAN+rVV10 in VASP. The learned potential PET-MAD ranked its faces and endings, and with D3 chose the arrangement, and but for magnetic metals and some other magnets set the film's thinning and inner displacements and each slab's far face, which DFT holds as they are. r²SCAN+rVV10 in our DFT code (PAW, 480 eV, dipole correction) relaxed up to 6 Å on each side of the interface, and the same atoms of each slab alone, for up to three pairs of endings. The values are those of the pair with the highest work of separation less the cost of its two cuts, which is the potential's less what the bare slabs gain in DFT. Band edges are those of the unstrained bulk crystals in HSE06, plus any spin–orbit shift from r²SCAN in VASP, lined up by the atoms' potentials in each slab's middle, and followed to the interface along any field there.", "check_against_measurements": {"summary": "The barriers were compared with published measurements on 249 pairs, whatever face was measured and with a pair's two barriers related by its measured gap, and were 0.45 eV off for electrons and 0.53 for holes (root mean square), with the largest misses on wide gaps. Their differences between two substrates under one metal beat predicting none, though for electrons only narrowly without the gaps of over 5 eV, but those between two metals on one substrate didn't: they were 0.44 eV off against 0.38, though 70% of those measured at 0.2 eV or more had the right sign. The works were compared with those of 62 pairs, mostly from liquid drops on ceramics or glass and then raised by 28% (the median by which the solid metals' calculated surface energies exceed their liquids' measured surface tensions), and were 0.76 J/m² too high on average, most of all on nitrides, SiC and diamond, and their differences were worse than predicting none (1.04 against 0.54 J/m²). The dipole is unchecked. Where two metals' barriers were calculated to differ by 0.65 eV or more, the measured difference was typically a third of that, so a ranking of metals is the calculation's, and may not hold in real contacts. The 25 electron barriers that were calculated at 0.6 eV or less, with 1.5 eV or more for holes, were 0.5 eV too low on average. About a fifth of the library was added after this comparison: most of its magnets, ordered alloys and semimetals, every crystal of over 24 atoms, and those with Pr, Nd or a noble gas. Eleven electron barriers with those metals, seven of them Cr's, were then 0.77 eV off, or 0.43 without Cr on BN, which was 2.2 eV too low. Three more were stopped unfinished.", "properties": {"electron barrier": {"bar": "missed, with an error in a change of substrate of 0.63 eV, against a bar of 0.40 and 1.31 for predicting no change", "least_change_taken_as_resolved": "0.65 eV"}, "hole barrier": {"bar": "missed, with an error in a change of substrate of 0.80 eV, against a bar of 0.40 and 1.71 for predicting no change", "least_change_taken_as_resolved": "0.8 eV"}}, "failed": {"a barrier's change between two metals on one substrate": "an error of 0.44 eV, against a bar of 0.40 and 0.38 for predicting no change", "work of separation": "an error in a change of 1.04 J/m², against a bar of 0.45 and 0.54 for predicting no change"}}, "known_limit": "Against measurements of liquid metals on crystals with a gap, this method's works of separation did worse than predicting no change. They are those of ideal, clean faces, and can be many times the measured ones, above all on diamond, SiC and nitrides. Our DFT code often warns that a k-mesh, which is shifted off Γ, lacks the crystal's symmetry. For 107 bulk crystals with that warning, the HSE06 gaps were within 0.1 eV of VASP's. Its effect on the slabs is untested.", "warnings": ["Nothing tests how far the two crystals would react in time, or whether this interface could be grown. Other faces, endings or oxygen contents can give very different values."], "substrate": {"formula": "CdCN2", "space_group": "R-3m", "lattice_lengths_A": [3.533, 3.533, 14.586], "face": "(01-12)", "cells_in_the_ending": 1, "outer_planes_before_relaxing": "N, CdC at 0.5 Å, N at 1.0 Å, N at 2.8 Å", "on_the_relaxed_bare_face": "each element's outermost atom lies at a depth of 0.0 Å for N, 0.3 Å for C and 0.4 Å for Cd", "hse06_gap_eV": 3.6, "r2scan_rvv10_gap_without_spin_orbit_coupling_eV": 2.73, "spin_orbit_coupling_included": true, "bare_ionisation_energy_eV": 5.71, "bare_electron_affinity_eV": 2.11}, "film": {"formula": "Sn", "space_group": "I4_1/amd", "lattice_lengths_A": [5.836, 5.836, 3.185], "face": "(100)", "cells_in_the_ending": 1, "outer_planes_before_relaxing": "Sn₂, Sn₂ at 2.9 Å", "note": "The lattice lengths are the unstrained crystal's, and the bare levels the strained film's.", "bare_work_function_eV": 4.18}, "fit": "5 cells of Sn(100) on 5 of CdCN₂(01-12), with [012] along [4-3-11], in 93.1 Å² and 180 atoms; the film is strained by +2.5% and −2.3% in the plane and +0.5% along its normal", "values": {"electron_barrier_eV": 2.09, "hole_barrier_eV": 1.51, "work_of_separation_J_per_m2": 0.49, "shortest_distance_across_A": 2.75, "interface_dipole_eV": -0.01}, "standard_errors": {}, "definitions": {"electron_barrier_eV": "The substrate's conduction edge less the Fermi level.", "hole_barrier_eV": "The Fermi level less the substrate's valence edge.", "work_of_separation_J_per_m2": "The energy to part the interface into two relaxed slabs, with the film still strained.", "shortest_distance_across_A": "The shortest distance between an atom of the substrate and one of the film.", "interface_dipole_eV": "How far joining raises the film's levels against the substrate's, from where a common vacuum level puts them."}, "search": ["the learned potential PET-MAD, with D3's dispersion, relaxed 32 placings, and has a work of separation of 0.44 J/m² for this one", "CdCN₂ ends, before relaxing and in one cell of its face, in N, CdC at 0.5 Å, N at 1.0 Å, N at 2.8 Å", "Sn ends, before relaxing and in one cell of its face, in Sn₂, Sn₂ at 2.9 Å"], "other_endings": [], "bonding": "shortest distance across 2.75 Å (Sn–N, the film's atom first); contacts within 1.17 times their covalent radii and 0.7 Å of both atoms' shortest: Sn–Cd 2.1 per nm² at 3.03–3.20 Å", "structure": {"cell_A": [[-7.066, 5.273, 0.0], [-3.533, -10.545, 0.0], [0.0, 0.0, 43.2]], "symbols": "N Cd C N N Cd C N N Cd C N N Cd C N N Cd C N N Cd C N N Cd C N N Cd C N N Cd C N N Cd C N N Cd C N N Cd C N N Cd C N N Cd C N N Cd C N N Cd C N N Cd C N N Cd C N N Cd C N N Cd C N N Cd C N N Cd C N N Cd C N N Cd C N N Cd C N N Cd C N N Cd C N N Cd C N N Cd C N N Cd C N N Cd C N N Cd C N N Cd C N N Cd C N N Cd C N Sn Sn Sn Sn Sn Sn Sn Sn Sn Sn Sn Sn Sn Sn Sn Sn Sn Sn Sn Sn Sn Sn Sn Sn Sn Sn Sn Sn Sn Sn Sn Sn Sn Sn Sn Sn Sn Sn Sn Sn", "substrate_atoms": 140, "positions_from_the_learned_potential_A": [[-5.3, -3.39, 7.08], [-7.06, -2.0, 7.48], [-5.3, -4.57, 7.39], [-5.3, -0.49, 7.73], [-3.53, -2.14, 9.83], [-5.3, -0.65, 10.17], [-7.07, -3.29, 10.24], [-7.06, -4.45, 10.65], [-5.3, -0.96, 12.53], [-7.07, -4.73, 13.0], [-5.3, -2.1, 13.0], [-5.3, -3.23, 13.48], [-3.53, -5.05, 15.35], [-5.3, -3.55, 15.83], [-7.07, -0.91, 15.83], [-7.07, -2.05, 16.3], [-5.3, -3.87, 18.17], [-7.07, -2.37, 18.65], [-5.3, -5.0, 18.65], [-5.3, -0.86, 19.12], [-3.53, -2.67, 21.03], [-5.3, -1.16, 21.42], [-7.09, -3.8, 21.49], [-7.09, -4.94, 21.96], [-5.29, -1.49, 23.81], [-7.12, -5.22, 24.25], [-5.39, -2.6, 24.29], [-5.48, -3.72, 24.82], [-5.3, 1.88, 7.08], [-7.06, 3.27, 7.48], [-5.3, 0.7, 7.39], [-8.83, -5.76, 7.73], [-7.07, -7.41, 9.83], [-8.83, -5.92, 10.17], [-7.07, 1.98, 10.24], [-7.06, 0.82, 10.65], [-8.83, -6.24, 12.53], [-7.07, 0.54, 13.0], [-5.3, 3.17, 13.0], [-5.3, 2.04, 13.48], [-3.53, 0.22, 15.35], [-5.3, 1.72, 15.83], [-7.07, 4.36, 15.83], [-7.07, 3.22, 16.3], [-5.3, 1.4, 18.17], [-7.07, 2.91, 18.65], [-5.3, 0.27, 18.65], [-8.83, -6.14, 19.12], [-7.06, -7.91, 21.04], [-8.83, -6.44, 21.42], [-7.04, 1.47, 21.5], [-7.03, 0.32, 21.96], [-5.28, 3.79, 23.93], [-7.05, 0.06, 24.3], [-5.21, 2.64, 24.35], [-5.14, 1.49, 24.78], [-1.76, -3.39, 7.08], [-3.53, -2.0, 7.48], [-1.76, -4.57, 7.39], [-1.76, -0.49, 7.73], [-7.07, 3.13, 9.83], [-1.77, -0.65, 10.17], [-3.53, -3.29, 10.24], [-3.53, -4.45, 10.65], [-1.77, -0.96, 12.53], [-3.53, -4.73, 13.0], [-1.77, -2.1, 13.0], [-1.77, -3.23, 13.48], [-7.07, 0.22, 15.35], [-1.77, -3.55, 15.83], [-3.53, -0.91, 15.83], [-3.53, -2.05, 16.3], [-1.77, -3.87, 18.17], [-3.53, -2.37, 18.65], [-1.77, -5.0, 18.65], [-1.77, -0.86, 19.12], [-7.05, 2.6, 21.05], [-1.76, -1.15, 21.42], [-3.57, -3.8, 21.51], [-3.6, -4.93, 21.99], [-1.71, -1.37, 23.83], [-3.56, -5.16, 24.33], [-1.73, -2.58, 24.1], [-1.74, -3.76, 24.34], [-5.3, -8.67, 7.08], [-7.06, -7.28, 7.48], [-1.76, 0.7, 7.39], [-5.3, -5.76, 7.73], [-3.53, -7.41, 9.83], [-5.3, -5.92, 10.17], [-3.53, 1.98, 10.24], [-3.53, 0.82, 10.65], [-5.3, -6.24, 12.53], [-3.53, 0.54, 13.0], [-5.3, -7.37, 13.0], [-5.3, -8.5, 13.48], [-3.53, -10.33, 15.35], [-5.3, -8.82, 15.83], [-7.07, -6.19, 15.83], [-7.07, -7.32, 16.3], [-5.3, -9.14, 18.17], [-7.07, -7.64, 18.65], [-1.77, 0.27, 18.65], [-5.3, -6.14, 19.12], [-3.54, -7.91, 21.03], [-5.31, -6.41, 21.44], [-3.52, 1.49, 21.49], [-3.53, 0.34, 21.92], [-5.31, -6.73, 23.96], [-3.49, -0.02, 24.22], [-5.28, -7.88, 24.36], [-5.24, -9.05, 24.76], [-8.83, -3.39, 7.08], [-3.53, -7.28, 7.48], [-8.83, -4.57, 7.39], [-8.83, -0.49, 7.73], [-7.07, -2.14, 9.83], [-8.83, -0.65, 10.17], [-3.53, -8.57, 10.24], [-3.53, -9.72, 10.65], [-8.83, -0.96, 12.53], [-3.53, -10.01, 13.0], [-8.83, -2.1, 13.0], [-8.83, -3.23, 13.48], [-7.07, -5.05, 15.35], [-8.83, -3.55, 15.83], [-3.53, -6.19, 15.83], [-3.53, -7.32, 16.3], [-8.83, -3.87, 18.17], [-3.53, -7.64, 18.65], [-8.83, -5.0, 18.65], [-8.83, -0.86, 19.12], [-7.08, -2.67, 21.02], [-8.84, -1.1, 21.44], [-3.51, -9.05, 21.46], [-3.49, -10.2, 21.89], [-8.87, -1.48, 23.8], [-10.56, -5.23, 24.18], [-8.89, -2.59, 24.27], [-8.9, -3.72, 24.79], [-6.88, -0.73, 36.12], [-4.53, 1.72, 36.11], [-4.39, 1.25, 33.17], [-7.03, -0.31, 33.17], [-6.88, -0.86, 30.13], [-4.57, 1.74, 30.3], [-4.68, 1.3, 27.2], [-7.16, -0.48, 27.22], [-7.59, 2.43, 36.12], [-8.77, -5.66, 36.11], [-8.63, -6.13, 33.17], [-7.73, 2.86, 33.17], [-7.57, 2.28, 30.29], [-8.78, -5.49, 30.26], [-8.66, -6.23, 27.46], [-7.7, 2.68, 27.41], [-6.17, -3.89, 36.12], [-3.82, -1.44, 36.11], [-3.68, -1.91, 33.17], [-6.32, -3.47, 33.17], [-6.14, -3.94, 30.29], [-3.82, -1.33, 30.14], [-3.47, -1.68, 27.23], [-5.95, -3.43, 27.18], [-5.47, -7.06, 36.12], [-3.12, -4.61, 36.11], [-2.98, -5.07, 33.17], [-5.61, -6.63, 33.17], [-5.48, -7.25, 30.27], [-3.14, -4.53, 30.21], [-2.99, -4.96, 27.29], [-5.67, -6.47, 27.49], [-1.23, 0.32, 36.12], [-9.48, -2.5, 36.11], [-9.34, -2.97, 33.17], [-1.38, 0.75, 33.17], [-1.19, 0.23, 30.26], [-9.52, -2.41, 30.27], [-9.11, -3.34, 27.13], [-5.07, -9.32, 27.11]], "relaxed_positions_A": [[-5.3, -3.39, 7.08], [-7.06, -2.0, 7.48], [-5.3, -4.57, 7.39], [-5.3, -0.49, 7.73], [-3.53, -2.14, 9.83], [-5.3, -0.65, 10.17], [-7.07, -3.29, 10.24], [-7.06, -4.45, 10.65], [-5.3, -0.96, 12.53], [-7.07, -4.73, 13.0], [-5.3, -2.1, 13.0], [-5.3, -3.23, 13.48], [-3.53, -5.05, 15.35], [-5.3, -3.55, 15.83], [-7.07, -0.91, 15.83], [-7.07, -2.05, 16.3], [-5.3, -3.87, 18.17], [-7.07, -2.37, 18.65], [-5.3, -5.0, 18.65], [-5.3, -0.86, 19.12], [-3.53, -2.68, 20.99], [-5.3, -1.18, 21.45], [-7.07, -3.82, 21.44], [-7.07, -4.96, 21.9], [-5.3, -1.47, 23.8], [-7.09, -5.21, 24.24], [-5.34, -2.64, 24.2], [-5.38, -3.78, 24.64], [-5.3, 1.88, 7.08], [-7.06, 3.27, 7.48], [-5.3, 0.7, 7.39], [-8.83, -5.76, 7.73], [-7.07, -7.41, 9.83], [-8.83, -5.92, 10.17], [-7.07, 1.98, 10.24], [-7.06, 0.82, 10.65], [-8.83, -6.24, 12.53], [-7.07, 0.54, 13.0], [-5.3, 3.17, 13.0], [-5.3, 2.04, 13.48], [-3.53, 0.22, 15.35], [-5.3, 1.72, 15.83], [-7.07, 4.36, 15.83], [-7.07, 3.22, 16.3], [-5.3, 1.4, 18.17], [-7.07, 2.91, 18.65], [-5.3, 0.27, 18.65], [-8.83, -6.14, 19.12], [-7.06, -7.94, 21.0], [-8.82, -6.46, 21.45], [-7.05, 1.45, 21.45], [-7.05, 0.31, 21.9], [-5.28, 3.84, 23.85], [-7.05, 0.05, 24.27], [-5.25, 2.65, 24.22], [-5.22, 1.5, 24.6], [-1.76, -3.39, 7.08], [-3.53, -2.0, 7.48], [-1.76, -4.57, 7.39], [-1.76, -0.49, 7.73], [-7.07, 3.13, 9.83], [-1.77, -0.65, 10.17], [-3.53, -3.29, 10.24], [-3.53, -4.45, 10.65], [-1.77, -0.96, 12.53], [-3.53, -4.73, 13.0], [-1.77, -2.1, 13.0], [-1.77, -3.23, 13.48], [-7.07, 0.22, 15.35], [-1.77, -3.55, 15.83], [-3.53, -0.91, 15.83], [-3.53, -2.05, 16.3], [-1.77, -3.87, 18.17], [-3.53, -2.37, 18.65], [-1.77, -5.0, 18.65], [-1.77, -0.86, 19.12], [-7.06, 2.59, 21.0], [-1.76, -1.17, 21.45], [-3.55, -3.82, 21.45], [-3.57, -4.95, 21.92], [-1.73, -1.39, 23.81], [-3.55, -5.19, 24.28], [-1.74, -2.6, 24.12], [-1.75, -3.77, 24.42], [-5.3, -8.67, 7.08], [-7.06, -7.28, 7.48], [-1.76, 0.7, 7.39], [-5.3, -5.76, 7.73], [-3.53, -7.41, 9.83], [-5.3, -5.92, 10.17], [-3.53, 1.98, 10.24], [-3.53, 0.82, 10.65], [-5.3, -6.24, 12.53], [-3.53, 0.54, 13.0], [-5.3, -7.37, 13.0], [-5.3, -8.5, 13.48], [-3.53, -10.33, 15.35], [-5.3, -8.82, 15.83], [-7.07, -6.19, 15.83], [-7.07, -7.32, 16.3], [-5.3, -9.14, 18.17], [-7.07, -7.64, 18.65], [-1.77, 0.27, 18.65], [-5.3, -6.14, 19.12], [-3.54, -7.93, 20.99], [-5.3, -6.45, 21.47], [-3.53, 1.46, 21.45], [-3.53, 0.31, 21.89], [-5.3, -6.73, 23.89], [-3.52, 0.0, 24.25], [-5.29, -7.9, 24.26], [-5.29, -9.07, 24.64], [-8.83, -3.39, 7.08], [-3.53, -7.28, 7.48], [-8.83, -4.57, 7.39], [-8.83, -0.49, 7.73], [-7.07, -2.14, 9.83], [-8.83, -0.65, 10.17], [-3.53, -8.57, 10.24], [-3.53, -9.72, 10.65], [-8.83, -0.96, 12.53], [-3.53, -10.01, 13.0], [-8.83, -2.1, 13.0], [-8.83, -3.23, 13.48], [-7.07, -5.05, 15.35], [-8.83, -3.55, 15.83], [-3.53, -6.19, 15.83], [-3.53, -7.32, 16.3], [-8.83, -3.87, 18.17], [-3.53, -7.64, 18.65], [-8.83, -5.0, 18.65], [-8.83, -0.86, 19.12], [-7.08, -2.68, 20.99], [-8.84, -1.15, 21.46], [-3.52, -9.08, 21.43], [-3.51, -10.23, 21.86], [-8.86, -1.44, 23.8], [-10.58, -5.22, 24.2], [-8.87, -2.61, 24.19], [-8.87, -3.75, 24.63], [-6.91, -0.62, 36.3], [-4.56, 1.83, 36.3], [-4.42, 1.36, 33.35], [-7.06, -0.2, 33.35], [-6.91, -0.77, 30.24], [-4.59, 1.84, 30.44], [-4.56, 1.44, 27.48], [-7.12, -0.27, 27.29], [-7.62, 2.54, 36.3], [-8.8, -5.55, 36.3], [-8.66, -6.02, 33.35], [-7.77, 2.96, 33.35], [-7.62, 2.46, 30.41], [-8.79, -5.48, 30.37], [-8.72, -5.99, 27.44], [-7.74, 2.83, 27.48], [-6.21, -3.79, 36.3], [-3.86, -1.33, 36.3], [-3.72, -1.8, 33.35], [-6.36, -3.36, 33.35], [-6.19, -3.84, 30.43], [-3.84, -1.26, 30.25], [-3.62, -1.67, 27.28], [-6.17, -3.4, 27.46], [-5.5, -6.95, 36.3], [-3.15, -4.5, 36.3], [-3.01, -4.97, 33.35], [-5.65, -6.53, 33.35], [-5.54, -7.06, 30.38], [-3.15, -4.44, 30.37], [-3.05, -4.86, 27.43], [-5.68, -6.52, 27.47], [-1.26, 0.43, 36.3], [-9.51, -2.39, 36.3], [-9.37, -2.86, 33.35], [-1.41, 0.86, 33.35], [-1.23, 0.38, 30.37], [-9.56, -2.38, 30.38], [-9.23, -2.97, 27.38], [-5.02, -9.5, 27.35]], "largest_force_eV_per_A": 0.075}, "run_times": ["structure search with the learned potential PET-MAD and D3 (180 atoms): 599 s on 16 vCPUs (AMD EPYC).", "r²SCAN+rVV10 potentials and edges of a bulk crystal in our DFT code (4 atoms): 4 s on 16 vCPUs (AMD EPYC).", "HSE06 band edges of a bulk crystal in our DFT code (4 atoms): 6 s on 16 vCPUs (AMD EPYC).", "r²SCAN+rVV10 relaxation of a slab in our DFT code, 3 runs (40 to 180 atoms): 35 to 1,120 s each on 16 vCPUs (AMD EPYC, Intel Xeon).", "r²SCAN+rVV10 single point of a slab in our DFT code (180 atoms): 202 s on 60 vCPUs (AMD EPYC).", "r²SCAN+rVV10 single point of a slab in our DFT code, 2 runs (40 to 140 atoms): 73 to 421 s each on 16 vCPUs (AMD EPYC, Intel Xeon)."]}